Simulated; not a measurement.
{"title": "Diffusion of H through Al, as an interstitial", "series": ["H in elemental metals, between the sites", "Light impurities in Al, between the sites"], "method": "Plane-wave PAW DFT in VASP 6.6.1, in a neutral periodic cell of the ideal crystal, of fixed size, with no spin–orbit coupling. The supercells have no spin, though PBEsol tested the guest's main structures for a moment. The learned potentials PET-MAD-S 1.6 and PET-OMat-S 1.0 proposed structures and shaped the optimiser's steps, and give none of the values. r²SCAN relaxed them with quicker settings: a coarse 2×2×2 k-mesh, a smearing of 0.2 eV, a cutoff of 400 eV, and softer PAW datasets, some with fewer semicore shells. Those also gave the guest's force constants, by central differences with the host held still. Its final energies are single points at 500 eV, with the recommended or harder datasets, on a 5×5×5 mesh in the coarse mesh's density (Harris's energy), extrapolated from a smearing of 0.1 eV to none. For those each structure was given any symmetry that it had within 0.1 Å, and stretched to those datasets' lattice, which was relaxed at 800 eV. r²SCAN+rVV10, PBEsol and RPBE gave single points at those structures on the coarse mesh, stretched to each one's own lattice (for r²SCAN+rVV10 only to first order, by the pressure), and take r²SCAN's correction for the mesh and its force constants. Each relaxed its own gases and elements.", "search": "Between them the potentials found 6 forms and tried 38 paths. r²SCAN's runs on those that could matter numbered 5 for single points, 2 for relaxations and 2 for searches for saddles. Each new saddle that converged was followed down to its ends. Twenty random cases were searched again, harder and from another seed but with the same potentials. They gave no path that was over 0.02 eV (1%) lower. The guest may push out a host atom that stays near, but the crystal has no other defect. In a real film, grain boundaries are often much faster than the lattice.", "definitions": "A migration barrier is the highest saddle of the lowest path found on which the guest can travel without end in those directions, over its lowest form. Directions are on the conventional cell's three axes. The diffusivity is a lone interstitial's, from harmonic transition-state theory for each hop found, summed over the crystal's network of them. It counts only the guest's own vibrations, and leaves out the host's, tunnelling, recrossing, expansion, melting and changes of phase. The theory fails where a barrier is under a few kT, and an error of 0.1 eV is 0.75 decades at 400 °C. The activation energy and D₀ are those of the tangent to ln D against 1/kT. The permeability is the interstitials' steady flux times a film's thickness, with 1 bar of each named gas on one side and no guest on the other. It assumes a dilute solution, surfaces in equilibrium with the gases, and that no compound of the guest forms, so under a reactive gas it's only a coefficient, to be scaled down to the guest's real activity. A relaxation volume is the defect's swelling of the crystal at a fixed shape: the rise in the cell's pressure times its volume, over the bulk modulus for an even scaling of the perfect crystal. A free crystal's can differ much where the crystal is anisotropic or its atoms shift under pressure, and a small one even in sign. The strain energy is roughly what the even swelling would release, and hasn't been taken off.", "known_errors": "The main method was set against measurements of hydrogen in metals: 7 activation energies were off by 22% on average (0.05 eV, at worst 0.19, and 5 too high), and their changes between hosts by 44%, with the right sign in 11 of the 12 large ones; 6 diffusivities were off by 0.3 decades on average (at worst 0.6, and 4 too high). That missed our marks for the activation energies. Any other quantity here is unchecked. In tests, a still finer mesh moved barriers by up to 0.04 eV (3%) in eight cases, harder datasets at 600 eV by up to 0.01 eV (1%) in six, and a self-consistent density by as much in five. The fine mesh's own correction can be 0.2 eV (about 10%), so the path that the coarse one chose may not be quite the lowest. The cell's size wasn't tested. Relaxation volumes come from the coarse mesh, and were up to 12% off for five interstitials, and probably about 20% for copper's vacancy, though one doubtful test gave 50%. A hop that seemed to lie well under the highest had only one single point, which can miss its top.", "host": {"name": "Al", "structure": "face-centred cubic", "space_group": "Fm-3m (225)", "r²SCAN lattice constants, Å": [3.986, 3.986, 3.986], "r²SCAN bulk modulus, under a uniform stretch with no relaxation, GPa": 94, "supercell": "108 sites, about 12 Å or more from their images"}, "traps": "In r²SCAN, a vacancy binds this guest by 0.46 eV. Such traps lower the effective diffusivity, but not the steady permeation by interstitials.", "values": {"migration barrier in all three dimensions, eV": {"static": {"r²SCAN": 0.22, "r²SCAN+rVV10": 0.22, "PBEsol": 0.19, "RPBE": 0.19}, "with zero-point energies": {"r²SCAN": 0.19, "r²SCAN+rVV10": 0.19, "PBEsol": 0.15, "RPBE": 0.15}}, "agreement": "r²SCAN, r²SCAN+rVV10, PBEsol and RPBE put the lowest static barrier from 0.19 to 0.22 eV, a spread of 14% of r²SCAN's value.", "diffusivity": {"log₁₀ D, with D in m²/s": {"100 °C": {"r²SCAN": -9.1, "r²SCAN+rVV10": -9.1, "PBEsol": -8.7, "RPBE": -8.6}, "400 °C": {"r²SCAN": -7.9, "r²SCAN+rVV10": -7.9, "PBEsol": -7.7, "RPBE": -7.6}, "800 °C": {"r²SCAN": -7.4, "r²SCAN+rVV10": -7.4, "PBEsol": -7.3, "RPBE": -7.2}}, "activation energy at 400 °C, eV": {"r²SCAN": 0.19, "r²SCAN+rVV10": 0.19, "PBEsol": 0.16, "RPBE": 0.16}, "log₁₀ D₀ at 400 °C, with D₀ in m²/s": {"r²SCAN": -6.5, "r²SCAN+rVV10": -6.5, "PBEsol": -6.5, "RPBE": -6.4}}, "r²SCAN's diffusivity of deuterium over that of H": {"100 °C": 0.72, "400 °C": 0.74, "800 °C": 0.73}, "log₁₀ of the permeability, in atoms m⁻¹ s⁻¹": {"under H₂": {"100 °C": {"r²SCAN": 5.3, "r²SCAN+rVV10": 5.8, "PBEsol": 8.0, "RPBE": 4.6}, "400 °C": {"r²SCAN": 11.6, "r²SCAN+rVV10": 11.9, "PBEsol": 13.1, "RPBE": 11.2}, "800 °C": {"r²SCAN": 14.6, "r²SCAN+rVV10": 14.8, "PBEsol": 15.5, "RPBE": 14.3}}}}, "the lowest form, in r²SCAN": {"form": "The guest lies 1.73 Å from the nearest site, which is one of Al.", "guest's nearest atoms' distances, Å": {"Al": [1.85, 1.85, 1.85, 1.85]}, "guest's Bader charge, e": -1.17, "guest's Bader volume, Å³": 8.0, "quanta of the guest's vibrations, meV": [118, 118, 118], "relaxation volume, Å³": 3.0, "strain energy of the fixed cell, eV": 0.0, "atoms around the guest (x y z from it, Å)": "Al -1.07 -1.07 1.07; Al 1.07 -1.07 -1.07; Al -1.07 1.07 -1.07; Al 1.07 1.07 1.07; Al -0.99 -2.99 -0.99; Al 0.99 -2.99 0.99; Al -2.99 -0.99 -0.99; Al -0.99 -0.99 -2.99; Al 0.99 -0.99 2.99; Al 2.99 -0.99 0.99; Al -2.99 0.99 0.99; Al -0.99 0.99 2.99; Al 0.99 0.99 -2.99; Al 2.99 0.99 -0.99; Al -0.99 2.99 0.99; Al 0.99 2.99 -0.99"}, "the highest saddle for travel in all three dimensions, in r²SCAN": {"on a hop in which": "the guest moves 1.73 Å", "form": "The guest lies 1.64 Å from the nearest site, which is one of Al.", "guest's nearest atoms' distances, Å": {"Al": [1.78, 1.78, 1.78]}, "guest's Bader charge, e": -1.14, "guest's Bader volume, Å³": 7.8, "quanta of the guest's vibrations across the path, meV": [145, 145], "relaxation volume, Å³": 3.3, "strain energy of the fixed cell, eV": 0.0, "atoms around the guest (x y z from it, Å)": "Al 0.59 -1.57 -0.59; Al -1.57 0.59 -0.59; Al 0.59 0.59 1.57; Al -1.49 -1.49 1.49; Al 0.53 0.53 -2.54; Al 2.54 0.53 -0.53; Al 0.53 2.54 -0.53; Al -1.45 -1.45 -2.53; Al 2.53 -1.45 1.45; Al -1.45 2.53 1.45"}, "path": {"about": "These hops can be repeated without end, with any steps between forms that differ by under 0.35 Å, which are taken to have no barrier and aren't listed. Energies here are r²SCAN's with the quicker settings, which can be 0.1 eV or more off, over form A, which is the lowest. A form with no energy wasn't fully relaxed in DFT, and its shape may be a learned potential's.", "forms": {"A": {"energy, eV": 0.0, "form": "The guest lies 1.73 Å from the nearest site, which is one of Al.", "guest's nearest atoms' distances, Å": {"Al": [1.85, 1.85, 1.85, 1.85]}}, "B": {"energy, eV": 0.02, "form": "The guest lies 1.99 Å from the nearest site, which is one of Al.", "guest's nearest atoms' distances, Å": {"Al": [2.03, 2.03, 2.03, 2.03, 2.03, 2.03]}}}, "hops": [{"from": "A", "to": "B", "in which": "the guest moves 1.73 Å", "top, eV": 0.19}, {"from": "B", "to": "A", "in which": "the guest moves 1.73 Å", "top, eV": 0.19}]}, "run_times": ["a perfect crystal, relaxed in r²SCAN in VASP, 3 runs (1 atoms): 31 to 73 s each on 32 vCPUs (AMD EPYC, Intel Xeon).", "a perfect crystal, relaxed in PBEsol in VASP, 2 runs (1 atoms): 27 to 30 s each on 32 vCPUs (AMD EPYC).", "a perfect crystal, relaxed in RPBE in VASP, 2 runs (1 atoms): 27 s each on 32 vCPUs (AMD EPYC).", "a perfect crystal, relaxed in r²SCAN+rVV10 in VASP, 2 runs (1 atoms): 52 to 121 s each on 32 vCPUs (AMD EPYC, Intel Xeon).", "a reference gas, relaxed in r²SCAN in VASP, with its vibrations (2 atoms): 197 s on 16 vCPUs (AMD EPYC).", "a reference gas, relaxed in PBEsol in VASP, with its vibrations (2 atoms): 195 s on 16 vCPUs (AMD EPYC).", "a reference gas, relaxed in RPBE in VASP, with its vibrations (2 atoms): 90 s on 16 vCPUs (AMD EPYC).", "a reference gas, relaxed in r²SCAN+rVV10 in VASP, with its vibrations (2 atoms): 550 s on 16 vCPUs (AMD EPYC).", "single points in r²SCAN and r²SCAN+rVV10 in VASP, with Bader charges by critic2, and r²SCAN's levels on the fine mesh, 4 runs (108 to 109 atoms): 657 to 1,063 s each on 32 vCPUs (AMD EPYC).", "a PBEsol single point in VASP, on the coarse mesh, 4 runs (108 to 109 atoms): 160 to 253 s each on 16 vCPUs (AMD EPYC).", "a RPBE single point in VASP, on the coarse mesh, 4 runs (108 to 109 atoms): 181 to 214 s each on 16 vCPUs (AMD EPYC, Intel Xeon).", "a search for forms and paths with the learned potential PET-MAD-S 1.6, which only proposes structures (109 atoms): 538 s on 8 vCPUs (AMD EPYC).", "a search for forms and paths with the learned potential PET-OMat-S 1.0, which only proposes structures (109 atoms): 455 s on 8 vCPUs (AMD EPYC).", "the choice of the next runs, with any further paths from the learned potential PET-MAD-S 1.6, 4 runs: 2 to 4 s each on 4 vCPUs (AMD EPYC, Intel Xeon).", "a r²SCAN single point in VASP, to screen a proposed structure, 5 runs (109 atoms): 270 to 396 s each on 16 vCPUs (AMD EPYC).", "a r²SCAN relaxation in VASP, with the guest's force constants, 2 runs (109 atoms): 707 to 827 s each on 32 vCPUs (AMD EPYC).", "a r²SCAN search for a saddle in VASP, with the guest's force constants and a descent to its ends, 2 runs (109 atoms): 725 to 2,191 s each on 32 vCPUs (AMD EPYC).", "PBEsol single points in VASP, with and without spin, 2 runs (109 atoms): 522 to 610 s each on 16 vCPUs (AMD EPYC, Intel Xeon)."]}